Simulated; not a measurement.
{"material": "P4₂/mnm PbO₂(100) on F-43m BN(100)", "family": "junctions of semiconductors and insulators", "design": {"substrate": "BN F-43m", "film": "PbO2", "fit": 1}, "method": "Our DFT code. r²SCAN+rVV10 with PAW at 480 eV and a dipole correction, on two stoichiometric slabs that meet at one interface, in vacuum. A metal's slab is about 12 Å thick, and another's about 18 to 22 Å, or less in the densest crystals. The learned potential PET-MAD, with D3, thins the strained film, relaxes each slab's far face, and searches the placings of a few stored endings. It moves a magnetic metal, and some other magnets, only as a whole, and those thin as a usual metal does. For up to three pairs of endings, DFT then relaxes up to 6 Å on each side of the interface, with the rest of the film rigid, and the same atoms of each slab alone. The values are those of the pair with the highest work of separation less the cost of its two cuts, which is the potential's less what the bare slabs gain in DFT. Band edges are the unstrained bulk crystals' in HSE06, plus spin–orbit shifts from r²SCAN in VASP where an element is as heavy as Cu (in a magnet, only with Se, Br, Te or I). They are lined up by the atoms' potentials in each slab's middle, and followed to the interface along any field there. Where a metal's carriers enter r²SCAN's own bands, they are read just behind the relaxed atoms. The crystals were relaxed once beforehand in VASP's r²SCAN+rVV10, and PET-MAD ranked their faces.", "check_against_measurements": {"summary": "The valence offsets were compared with published measurements on 103 pairs, whatever face was measured, and the conduction offsets on 40, many of them derived from measured gaps. They were 0.91 and 0.93 eV off (root mean square). Half of the valence offsets were within 0.38 eV, but 19 missed by over 1 eV, and the worst by 3.9 eV. Sorted afterwards, those with a face that is said to be made neutral by a partly filled plane, or with a warning of a field, did no better than predicting no change, and those with a gap of over 6 eV were about 1.2 eV off. The work and the dipole are unchecked. About a fifth of the library was added after this comparison: most of its magnets, ordered alloys and semimetals, every crystal of over 24 atoms, and those with Pr, Nd or a noble gas.", "properties": {"valence offset": {"bar": "missed, with a mean error in a change of 0.92 eV, against a bar of 0.35 and 1.76 for predicting no change", "least_change_taken_as_resolved": "0.95 eV"}, "conduction offset": {"bar": "missed, with a mean error in a change of 0.70 eV, against a bar of 0.35 and 1.42 for predicting no change", "least_change_taken_as_resolved": "0.95 eV"}}}, "known_limit": "Our DFT code often warns that a k-mesh, which is shifted off Γ, lacks the crystal's symmetry. For 107 bulk crystals with that warning, the HSE06 gaps were within 0.1 eV of VASP's. Its effect on the slabs is untested.", "no_result": "PbO₂ has no gap in HSE06 with spin–orbit coupling.", "run_times": ["r²SCAN+rVV10 potentials and edges of a bulk crystal in our DFT code, 2 runs (2 to 6 atoms): 5 to 19 s each on 16 vCPUs (AMD EPYC, Intel Xeon).", "HSE06 band edges of a bulk crystal in our DFT code, 2 runs (2 to 6 atoms): 6 to 9 s each on 16 vCPUs (AMD EPYC).", "structure search with the learned potential PET-MAD and D3 (209 atoms): 826 s on 16 vCPUs (Intel Xeon)."]}